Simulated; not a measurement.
{"film": "amorphous Ga–Zn oxide (Ga:Zn = 5:1)", "defect": "one H in an oxygen vacancy", "series": "Single H atoms in oxygen vacancies in amorphous Ga–Zn oxide (Ga:Zn = 5:1), from site to site", "method": "Plane-wave PAW DFT in our DFT code, at the one k-point (¼, ¼, ¼) and at the film's own fixed lattice. r²SCAN found the structures, with the middle of a smooth cutoff at 330 eV in the searches and then at 540 eV. HSE06, DD-PBE0 and HISS are single points at those structures, at 510 eV. DD-PBE0 has 1/ε∞ = 0.309 of exact exchange, by the film's calculated ε∞, and HISS is a double range-separated hybrid. An even number of electrons was relaxed without spin, and then tested for a lower magnetic state in r²SCAN, but in the hybrids only at saddles with a narrow gap. \"HSE06, relaxed\" is no single point, but has each structure converged again in HSE06. At each charge DFT relaxed starting structures about the site, and for a full shell that stayed there a learned potential proposed more. The lowest form at the site was taken, which needn't be the lowest in the cell. Where hops were searched, it then settled, step by step, into any lower minimum that it reaches with its electrons kept, either over less than 0.2 eV or, if that minimum is no hop away, by a way no higher than its lowest hop. Values are for the settled form unless they say otherwise. Only forms with the H on metal were searched, and a hydroxyl beside trapped electrons may lie lower. Further electrons count as the defect's if a metal within 4.2 Å of the H has a good share of them, so their trap may be a new bond beside it. Some starts at −1 moved metals or an O by 1 to 3 Å to make room for one, and how fast such a form arises is unknown. The learned potential followed up only the first round of those starts, and only where that gave a new or lower form. A hop moves an O or H by over 1.5 Å to another site, or changes what an H is bonded to. It keeps any trapped electrons at every minimum and saddle on its way, and in r²SCAN has a barrier back of at least 0.15 eV. Its barrier is r²SCAN's highest saddle over the start, with no zero-point energy or correction for images. Where it has several, those within 0.1 eV of that one were tested too, and some lower ones, as where its prefactor is large. Its rate adds the waiting time over any of them that lengthens the wait by a quarter or more in some method. An untested one may still be the slowest. A rate is along that one way, and counts no time in any minimum but the start. A hop's end may fall further. A single hop may be undone, so these aren't the activation energies of diffusion. Climbing-image nudged elastic bands (NEBs) ran towards the likeliest neighbouring minima. A saddle was sought at each hump, and any that converged was relaxed down both sides, until saddles, or NEBs with no hump, joined the two ends, or a few rounds had run. The lowest hops found are given, with each sort of end in turn. Rates are from harmonic transition-state theory with quantum modes and no thermal expansion, times Skodje and Truhlar's tunnelling factor for a parabolic barrier. A prefactor is one saddle's rate divided by exp(−barrier/kT), so it includes the zero-point energy, which the barrier leaves out. Every method's rate has r²SCAN's prefactor, in which any other mode within 15 cm⁻¹ of zero counts as 15. The modes are the whole cell's, at the lower cutoff. Structures and charges are r²SCAN's. In, Ga and Zn count as bonded to O within 2.65, 2.35 and 2.5 Å, and to H within 2.45, 2.2 and 2.25. A bond to O is broken or made if it passes that by 0.15 Å on both sides. Coordinates are in Å from the O, the vacant site, the H or the middle of two H.", "film's_making": "The film is modelled by 8 cubic, periodic and stoichiometric cells of 174 atoms, with no surface and no hydrogen of their own. A learned potential cooled each from a melt, at 10 K/ps from 1,900 to 700 K, at no pressure. r²SCAN relaxed the cells to zero pressure, though a cube keeps a shear stress of about 1 GPa, and aged them: it put a vacancy (neutral, and +2) or a proton at each O, or a hydride beside each metal atom, relaxed, undid that and relaxed again, and kept any form that was over 0.04 eV lower with no O–O or metal–metal bond. A wider search can still find lower ones. A sputtered or ALD film isn't made so, and its structure may differ.", "known_errors": "At 34 sites r²SCAN's search was repeated with twice the effort and another seed. Of their 50 lowest barriers, 37 stayed within 0.05 eV. The rest moved by a median of 24%, and three several-fold, mostly as the defect began in another form. At the full cutoff and with opposite finite differences, 12 hops' r²SCAN prefactors moved by 0.08 of a decade (root mean square; 20%), but the harmonic approximation itself wasn't tested. Converged again in cells eight times as large, in r²SCAN at the lower cutoff, 61 barriers moved by 0.10 eV (root mean square; 12% of their mean), and most where the defect rearranges the film widely. Nine more had saddles whose filled level lay over r²SCAN's conduction edge or within 0.3 eV of it, and at least four of those ionised. Even with their electrons kept at the defect, the nine fell by 25% on average (17% in HSE06 at those structures), and two by over 75%. At the same structures, 31 r²SCAN barriers differed in VASP by 0.05 eV (root mean square; 6%). Against the RPA at the same structures, 36 barriers of defects with H were on average 12% lower in r²SCAN, and 7 to 8% in HSE06 and DD-PBE0, while HISS's scattered by 12%. For 24 of bare vacancies, the root mean square difference was 5% in HSE06 and DD-PBE0, 10% in r²SCAN and 14% in HISS.", "lab_check": "We found no measured barrier or rate that is known to be this defect's, so these values are unchecked. Models of films' anneals and transistors' drift that were built on like calculations have missed their tests against measurements.", "cell": {"atoms": "Ga60 Zn12 O102", "side_Å": 12.78, "film's_density_g/cm³": 5.2}, "site": "cell 4, site 165 (Ga3), an O that was chosen at random, apart from its cell's others", "charges": [{"charge": "+1", "start": {"vacant_O_site_in_the_perfect_film": {"its_metals_(and_how_many_O_each_has)": "Ga at 1.84 Å (4 O), Ga at 1.86 Å (4 O), Ga at 1.89 Å (4 O)", "Bader_charge_e": -1.3, "electron's_potential_energy_over_the_mean_at_O_eV": -0.44}, "hydrogen_is": "H on metal", "hydrogen": [{"nearest_O_Å": 2.389, "its_metals": "Ga at 1.62 Å (3 O), Ga at 1.69 Å (4 O)", "Bader_charge_e": -0.46}]}, "search": "64 relaxations at neighbouring places, 52 NEBs and 57 saddles", "hops": [{"hop": "H moves among the metals", "saddles_on_the_way": 5, "at_the_highest": "a rearrangement on the way", "H_moves_Å": [2.37], "film's_change": {"furthest_move": "O by 1.36 Å", "move_over_0.5_Å": "16 O, 9 Ga and 2 Zn", "bonds_broken": "11 Ga–O and 4 Zn–O", "bonds_made": "8 Ga–O and 1 Zn–O"}, "saddle": {"its_unstable_mode_moves_most": "Ga", "hydrogen": [{"nearest_O_Å": 2.407, "its_metals": "Ga at 1.56 Å (3 O)", "Bader_charge_e": -0.4}], "moving_O's_metals": "Ga at 1.87 Å (5 O), Ga at 1.97 Å (5 O), Ga at 2.10 Å (5 O)", "atoms_within_3.5_Å_of_the_moving_O_xyz": "O 0.00 0.00 0.00; Ga -0.31 -0.60 1.74; Ga -0.15 1.96 0.21; Ga -1.17 -0.06 -1.74; O -1.24 1.84 -1.31; Ga 2.50 -0.57 -0.22; O -0.75 1.59 1.98; O 0.25 -0.96 -2.59; O 1.74 -2.20 -0.16; O 1.58 2.30 -0.35; O 1.45 -0.56 2.41; O -0.88 -2.44 1.42; O -2.36 -1.46 -1.30; Ga 0.84 -2.47 -1.77; O -1.75 -0.61 2.93", "imaginary_wavenumber_cm⁻¹": 112}, "end": {"hydrogen_is": "H on metal", "hydrogen": [{"nearest_O_Å": 2.157, "its_metals": "Ga at 1.52 Å (3 O), Zn at 1.97 Å (4 O)", "Bader_charge_e": -0.38}]}, "end_over_the_start_eV": {"r²SCAN": 0.18, "HSE06": 0.21, "DD-PBE0": 0.24, "HISS": 0.29, "HSE06, relaxed": 0.21}, "barrier_eV": {"r²SCAN": 0.33, "HSE06": 0.47, "DD-PBE0": 0.55, "HISS": 0.75, "HSE06, relaxed": 0.48}, "barrier's_range_across_methods": {"eV": 0.42, "percent_of_their_mean": 82}, "zero-point_change_eV": -0.11, "other_saddles_that_slow_it": [{"over_r²SCAN's_highest_eV": {"r²SCAN": -0.06, "HSE06": -0.13, "DD-PBE0": -0.17, "HISS": -0.28}, "imaginary_wavenumber_cm⁻¹": 41, "zero-point_change_eV": -0.05, "prefactor_THz": {"100 °C": 61.0, "250 °C": 50.0, "400 °C": 47.0}}, {"over_r²SCAN's_highest_eV": {"r²SCAN": -0.16, "HSE06": -0.22, "DD-PBE0": -0.27, "HISS": -0.4}, "imaginary_wavenumber_cm⁻¹": 91, "zero-point_change_eV": -0.06, "prefactor_THz": {"100 °C": 91.0, "250 °C": 72.0, "400 °C": 65.0}}, {"over_r²SCAN's_highest_eV": {"r²SCAN": -0.19, "HSE06": -0.28, "DD-PBE0": -0.34, "HISS": -0.51}, "imaginary_wavenumber_cm⁻¹": 43, "zero-point_change_eV": -0.04, "prefactor_THz": {"100 °C": 57.0, "250 °C": 51.0, "400 °C": 48.0}}], "rates": {"100 °C": {"prefactor_THz": 1200.0, "log10_of_the_rate_per_second": {"r²SCAN": 10.0, "HSE06": 8.6, "DD-PBE0": 7.6, "HISS": 4.9, "HSE06, relaxed": 8.5}, "range_in_decades": 5.1, "H's_rate_over_D's": 1.1}, "250 °C": {"prefactor_THz": 710.0, "log10_of_the_rate_per_second": {"r²SCAN": 10.9, "HSE06": 10.0, "DD-PBE0": 9.4, "HISS": 7.6, "HSE06, relaxed": 10.0}, "range_in_decades": 3.4, "H's_rate_over_D's": 1.1}, "400 °C": {"prefactor_THz": 570.0, "log10_of_the_rate_per_second": {"r²SCAN": 11.5, "HSE06": 10.8, "DD-PBE0": 10.4, "HISS": 9.1, "HSE06, relaxed": 10.8}, "range_in_decades": 2.4, "H's_rate_over_D's": 1.0}}, "notes": ["Its rates, and H's over D's (in r²SCAN), count the other saddles given too, while the barrier and the prefactor beside them are those of r²SCAN's highest alone. A height over it is from single points at both saddles, as the search left them, with spin tested only at a narrow gap. Relaxed HSE06 takes HSE06's."]}, {"hop": "from H on metal to a hydroxyl", "saddles_on_the_way": 1, "H_moves_Å": [2.31], "film's_change": {"furthest_move": "O by 0.39 Å"}, "saddle": {"its_unstable_mode_moves_most": "H", "hydrogen": [{"nearest_O_Å": 1.427, "next_O_Å": 2.32, "between_those_O_Å": 2.48, "nearest_O's_metals": "Ga at 1.86 Å (4 O), Ga at 2.02 Å (5 O), Zn at 2.12 Å (5 O)", "its_metals": "Ga at 1.81 Å (3 O), Ga at 2.08 Å (4 O)", "Bader_charge_e": -0.02}], "atoms_within_3.5_Å_of_the_moving_H_xyz": "H 0.00 0.00 0.00; O 1.30 0.53 -0.25; Ga -1.78 0.19 -0.25; Ga -0.55 -1.79 0.92; Ga 1.45 -1.13 -1.39; O 1.33 -1.86 0.42; O -1.74 1.64 0.88; Zn 2.30 -0.19 1.48; O 0.51 -0.34 -2.79; O -1.85 1.12 -1.87; O -1.29 -0.74 2.58; Ga 2.41 2.02 -0.09; Zn -0.30 2.80 1.54; O -1.06 -3.12 -0.53; O -3.25 -0.95 -0.10", "imaginary_wavenumber_cm⁻¹": 1186}, "end": {"hydrogen_is": "a hydroxyl", "hydrogen": [{"nearest_O_Å": 0.968, "next_O_Å": 2.46, "between_those_O_Å": 3.37, "nearest_O's_metals": "Ga at 1.87 Å (4 O), Ga at 2.13 Å (5 O)", "Bader_charge_e": 0.58}], "trapped_electrons": {"of_the_highest_filled_level": "Ga with 4 O has 19% (and gains 0.60 e), Ga with 3 O has 18% (and gains 0.57 e)", "closest_of_those_metals": "Ga–Ga at 2.41 Å, against 3.08 in the perfect film"}}, "end_over_the_start_eV": {"r²SCAN": -0.36, "HSE06": -0.41, "DD-PBE0": -0.36, "HISS": -0.26, "HSE06, relaxed": -0.41}, "barrier_eV": {"r²SCAN": 0.86, "HSE06": 0.89, "DD-PBE0": 0.97, "HISS": 1.12, "HSE06, relaxed": 0.9}, "barrier's_range_across_methods": {"eV": 0.26, "percent_of_their_mean": 28}, "zero-point_change_eV": -0.11, "rates": {"100 °C": {"prefactor_THz": 390.0, "log10_of_the_rate_per_second": {"r²SCAN": 3.0, "HSE06": 2.5, "DD-PBE0": 1.4, "HISS": -0.6, "HSE06, relaxed": 2.5}, "range_in_decades": 3.5, "H's_rate_over_D's": 4.1}, "250 °C": {"prefactor_THz": 110.0, "log10_of_the_rate_per_second": {"r²SCAN": 5.7, "HSE06": 5.4, "DD-PBE0": 4.7, "HISS": 3.2, "HSE06, relaxed": 5.4}, "range_in_decades": 2.5, "H's_rate_over_D's": 2.4}, "400 °C": {"prefactor_THz": 64.0, "log10_of_the_rate_per_second": {"r²SCAN": 7.4, "HSE06": 7.1, "DD-PBE0": 6.5, "HISS": 5.4, "HSE06, relaxed": 7.1}, "range_in_decades": 2.0, "H's_rate_over_D's": 1.9}}}], "notes": ["1 of the lowest hops didn't hold at the full cutoff."]}], "note_on_the_runs": "A run of rough relaxations has up to four, with the time of all and the steps of the longest.", "run_times": ["rough r²SCAN relaxations of a search, in our DFT code, 23 runs (174 atoms): 636 to 1,915 s each on 4 vCPUs (AMD EPYC, Intel Xeon).", "rough r²SCAN bands, with their saddles and descents, in our DFT code, 28 runs (174 atoms): 222 to 4,157 s each on 4 vCPUs (AMD EPYC, Intel Xeon).", "rough r²SCAN bands, with their saddles and descents, in our DFT code, 19 runs (174 atoms): 122 to 2,084 s each on 8 vCPUs (AMD EPYC, Intel Xeon).", "rough r²SCAN bands, with their saddles and descents, in our DFT code, 5 runs (174 atoms): 25 to 47 s each on one H100.", "r²SCAN saddle search and single point, in our DFT code, 2 runs (174 atoms): 14 s each on one H100.", "single points in HSE06, DD-PBE0, HISS, with the search for lower states, in our DFT code, 5 runs (174 atoms): 37 to 54 s each on one H100.", "HSE06 saddle search and single point, in our DFT code, 2 runs (174 atoms): 24 to 27 s each on one H100.", "r²SCAN relaxation and single point, in our DFT code, 3 runs (174 atoms): 12 to 19 s each on one H100.", "HSE06 relaxation and single point, in our DFT code, 3 runs (174 atoms): 21 to 26 s each on one H100.", "the whole cell's rough r²SCAN force constants, by finite differences, in our DFT code, 8 runs (174 atoms): 169 to 193 s each on one H100.", "single points in r²SCAN, HSE06, DD-PBE0, HISS, with the search for lower states, in our DFT code, 5 runs (174 atoms): 42 to 56 s each on one H100."]}